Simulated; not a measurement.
{"formula": "Fr2NaTlCl6", "space_group": "Fm-3m", "property": "band gap", "method": {"name": "HSE06, without phonons or spin–orbit coupling, but for the values that name the coupling", "program": "dft", "known_error": "In our tests on 150 semiconductors to which it gave 1 to 4 eV, HSE06 missed the measured gap by 0.3 eV on average, and was up to about 1 eV too narrow in ionic ones."}, "notes": ["The change that spin–orbit coupling makes to the gap is from HSE06 made self-consistent with it.", "The remaining notes are on the crystal's structure and ground state.", "Nearly all the compounds of Fr from which the hull is built are copies of like elements' compounds, so a missing competing phase is likelier than usual."], "values": {"band_gap_eV": 3.16, "gap_type": "direct", "valence_top_at": "Γ", "conduction_bottom_at": "Γ", "least_direct_gap_eV": 3.16, "band_gap_with_spin_orbit_eV": 3.14, "least_direct_gap_with_spin_orbit_eV": 3.14}, "structure": {"cell": {"a": 10.638}, "sites": [["Fr", "8c", 0.25, 0.25, 0.25], ["Na", "4a", 0, 0, 0], ["Tl", "4b", 0.5, 0.5, 0.5], ["Cl", "24e", 0.2563, 0, 0]], "relaxed_in": "r²SCAN+rVV10", "starting_structure": "a guess, made by putting other elements into another crystal's structure, with its cell estimated from like compounds, by learned potentials and a fit to DFT's volumes"}, "ground_state": {"method": "r²SCAN+rVV10", "program": "dft", "energy_above_hull_meV_per_atom": 0, "band_gap_eV": 2.32, "band_gap_with_spin_orbit_eV": 2.31, "magnetic_order": "none"}, "run_times": {"this_property": ["HSE06 single point with band energies (10 atoms, 3×3×3 k-mesh, bands at 3 k-points): 15 s on 16 vCPUs (Intel Xeon).", "HSE06 single point (10 atoms, 16 k-points): 11 s on 16 vCPUs (Intel Xeon).", "HSE06+SOC single point (10 atoms, 16 k-points): 2.2 min on 32 vCPUs (Intel Xeon).", "Together these used 78 vCPU-minutes."]}}